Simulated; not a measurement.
{"formula": "Y2Ti4O11", "space_group": "C2/c", "property": "effective masses", "method": {"name": "r²SCAN without spin–orbit coupling or phonons, as the bare bands' conductivity masses, averaged over each edge's carriers at 300 K", "program": "The DFT code and BoltzTraP2 26.3.1"}, "notes": ["A carrier's mass is the harmonic mean over directions.", "The distance to the next band is the least at one k-point, among the states within 0.1 eV of the edge.", "Coordinates of k are in the reciprocal axes of the conventional cell.", "The remaining notes are on the crystal's structure and ground state.", "In a wide-gap oxide of Ti, V, Nb, Ta, Mo or W, the gap in r²SCAN is typically 0 to 15% below the measured edge of absorption, by our tests."], "caution": "Some of these results are doubtful; see the notes after them.", "values": {"electron_mass_mₑ": 11, "electron_masses_by_direction_mₑ": {"at 2° from c": 7.8, "along b": 10, "at 2° from the normal to the bc plane": 27}, "electron_density_of_states_mass_mₑ": 10, "effective_density_of_conduction_states_at_300_K_per_cm3": 8.2e+20, "conduction_bottom_at": "zone-boundary point k = (1, 0, 0)", "distance_to_the_next_conduction_band_eV": 0.0, "hole_mass_mₑ": 5.5, "hole_masses_by_direction_mₑ": {"at 2° from the normal to the ab plane": 3.3, "along b": 6.8, "at 2° from a": 9.6}, "hole_density_of_states_mass_mₑ": 8.6, "effective_density_of_valence_states_at_300_K_per_cm3": 6.3e+20, "valence_top_at": "zone-boundary point k = (1, 0, 0)", "distance_to_the_next_valence_band_eV": 0.0}, "structure": {"cell": {"a": 13.288, "b": 5.041, "c": 12.508, "beta": 109}, "sites": [["Y", "8f", 0.197, 0.0093, 0.095], ["Ti", "8f", 0.0308, 0.4486, 0.9027], ["Ti", "8f", 0.1134, 0.0583, 0.3104], ["O", "4e", 0, 0.3473, 0.25], ["O", "8f", 0.0467, 0.1384, 0.6664], ["O", "8f", 0.0698, 0.3452, 0.0568], ["O", "8f", 0.1398, 0.2682, 0.4442], ["O", "8f", 0.1621, 0.2381, 0.9018], ["O", "8f", 0.2223, 0.1817, 0.2762]], "relaxed_in": "r²SCAN", "starting_structure": "a guess, made by putting other elements into another crystal's structure, and relaxing or resizing it with learned potentials"}, "ground_state": {"method": "r²SCAN", "program": "dft", "energy_above_hull_meV_per_atom": 3, "magnetic_order": "none"}, "notes_on_the_results": {"on_the_method": {"known_error": "We have no test on bands as narrow as its electrons' and holes', whose masses depend strongly on the functional, and whose real carriers often hop as small polarons."}}, "run_times": {"this_property": ["r²SCAN single point with band energies, 6 runs (34 atoms, 30 k-points): from 9 s (bands at 7 k-points) to 47 s (bands at 261 k-points) on 16 vCPUs (AMD EPYC), summing to 3.3 min.", "BoltzTraP2, band interpolation and Boltzmann transport (34 atoms, 19 bands, 550 irreducible k-points): 23 s on 4 vCPUs (AMD EPYC).", "Together these used 54 vCPU-minutes."]}}